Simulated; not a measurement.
{"formula": "SrY2IrO6", "space_group": "P2_1/c", "property": "magnetic ground state among collinear orders", "method": {"name": "r²SCAN", "program": "The DFT code, and the DFT code for spin–orbit coupling, in r²SCAN's locally collinear form", "known_error": "On insulators without a U in our tests, it told rightly whether a magnet has a net moment or is an antiferromagnet in 124 of 135, missed measured ordered moments by 0.4 μB on average, and gave an order to 9 of 22 that really have none. Its competing phases and elements may have used one too. Put on one zero, their energies agreed within 0.13 meV per atom in nine of ten, but about one magnetic run in fifty ended in another state."}, "notes": ["The moments are spins alone, and a site's is that within a sphere whose radius is about 0.4 of its atom's shortest bond. That holds only a third to three quarters of a 4d or 5d ion's spin.", "A label such as O1 counts that element's sites, in the structure's order.", "The values with spin–orbit coupling rest on a further run, with no atom moved and the spins started along c. All the others leave it out.", "The magnetic orders were compared without spin–orbit coupling, which is strong on Ir, and can change which is lowest."], "caution": "Some of these results are doubtful; see the notes after them.", "structure": {"cell": {"a": 5.515, "b": 5.986, "c": 10, "beta": 123.61}, "sites": [["Y", "4e", 0.213, 0.0373, 0.7203], ["Sr", "2a", 0, 0, 0], ["Ir", "2d", 0.5, 0, 0.5], ["O", "4e", 0.162, 0.1533, 0.4772], ["O", "4e", 0.2251, 0.7359, 0.3835], ["O", "4e", 0.4295, 0.1246, 0.2865]], "relaxed_in": "r²SCAN", "starting_structure": "a guess, made by putting other elements into a known structure and scaling its cell"}, "values": {"magnetic_order": "antiferromagnetic", "kind_of_order_is_decided_in_this_method": true, "net_moment_μB_per_formula_unit": 0.0, "site_moments_μB": {"Ir": [0.48, -0.48], "O1": [0.07, -0.07], "O2": [0.04, -0.04]}, "with_spin_orbit": {"sizes_of_spin_moments_μB": {"Ir": 0.11}}, "without_it_on_the_same_k_points": {"sizes_of_spin_moments_μB": {"Ir": 0.48}}, "list_of_orders": [{"order": "the ground state's order (spins opposed in all of the Ir–Ir pairs at 5.51 Å, half at 5.82 Å and none at 5.99 Å)", "energy_meV_per_magnetic_atom": -5.6}, {"order": "spins opposed in all of the Ir–Ir pairs at 5.51 Å, half at 5.82 Å and all at 5.99 Å", "energy_meV_per_magnetic_atom": -4.4}, {"order": "spins opposed in none of the Ir–Ir pairs at 5.51 Å, half at 5.82 Å and all at 5.99 Å", "energy_meV_per_magnetic_atom": -0.6}, {"order": "parallel spins", "energy_meV_per_magnetic_atom": 0}]}, "ground_state": {"method": "r²SCAN", "program": "The DFT code, and the DFT code for spin–orbit coupling, in r²SCAN's locally collinear form", "energy_above_hull_meV_per_atom": 155}, "notes_on_the_results": {"notes": ["By their coarse meshes of k-points, the list's energies can be several meV off.", "The crystal's relaxation moved far from the starting structure.", "Spins are opposed in all of the Ir–Ir pairs at 5.51 Å and in half at 5.82 Å. The spins form alternating (1 0 −2) layers, 4.6 Å apart.", "This is the lowest state found from nine collinear starts. The list's distances and energies, per Ir, are from rougher runs with fewer k-points, on the structure relaxed from parallel spins. With the full k-points, and relaxed only where that promised a gain, this state lies 5.6 meV per Ir below parallel spins. Relaxing this order promised next to no gain, so its structure is the one to which the parallel start relaxed. The list leaves out further states, from +0.8 up.", "Without a U, the gap in r²SCAN of a compound with moments on an open d shell can be several times too narrow.", "The two runs' gaps are 0.60 eV with the coupling and 0.45 eV without it, and the gap that is given adds that change to the ground state's own. With the coupling, single spins ended up to 24° from their starting order and axis, so its changes include that.", "With spin–orbit coupling, Ir's spin density can point many ways within each atom, and r²SCAN has no unique form for that. The run with it takes the locally collinear form, which follows the spin's direction at each point. The gap and Ir's spin can depend strongly on that choice, and on the code. The projected form, which is the DFT code's default and takes only the spin along one axis, tends to give narrower gaps, and the multicollinear form wider ones. None is known to be the most accurate.", "The integral of the spin density's size, whatever its direction, is 1.03 μB per formula unit with the coupling and 1.05 without it."]}}